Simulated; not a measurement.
{"film": "amorphous In–Ga–Zn oxide (In:Ga:Zn = 5:1:3)", "defect": "one added O", "series": "Added O atoms in amorphous In–Ga–Zn oxide (In:Ga:Zn = 5:1:3), from site to site", "method": "Plane-wave PAW DFT in our DFT code, at the one k-point (¼, ¼, ¼) and at the film's own fixed lattice. r²SCAN found the structures, with the middle of a smooth cutoff at 330 eV in the searches and then at 540 eV. HSE06, DD-PBE0 and HISS are single points at those structures, at 510 eV. DD-PBE0 has 1/ε∞ = 0.255 of exact exchange, by the film's calculated ε∞, and HISS is a double range-separated hybrid. An even number of electrons was relaxed without spin, and then tested for a lower magnetic state in r²SCAN, but in the hybrids only at a peroxide's saddles with a narrow gap. \"HSE06, relaxed\" is no single point, but has each structure converged again in HSE06. At each charge DFT relaxed starting structures about the site. Where a first round of those gave a form of the wanted sort, with an even number of electrons, a learned potential proposed more. The lowest form of that sort was taken, which needn't be the lowest in the cell. Where hops were searched, it then settled, step by step, into any lower minimum that it reaches with its charge kept, either over less than 0.2 eV or, if that minimum is no hop away, by a way no higher than its lowest hop. The film wasn't annealed about it. At −2 the added O is an oxide ion like the rest, and is taken to be the one that is left over when all O are matched to the perfect film's sites by the least movement. At 0 two O are bonded, as a peroxide. The first starts lay within about 3.5 Å of the chosen O, and were followed wherever they relaxed to. The charge −1, which has one hole within 4.2 Å of the added O, was searched from their forms. A single hole counts as trapped if two atoms have at least 0.45 of its spin in r²SCAN, by Hirshfeld's moments. r²SCAN tends to spread a hole, and to distort the film too little about it. It may find none where a hybrid would, and the hybrids' single points may bind one too weakly. That, or a missed form, would make the correlation energy U too low. So a hole was also relaxed in HSE06 directly, with the metals pushed back from one O near the defect, and the spin set there. It began from r²SCAN's lowest minimum, or from the form with no hole, and r²SCAN's starts may include its result. In \"HSE06, relaxed\", levels and comparisons between sites take the lower of the two forms, unless that hole went over 4.2 Å away. Where it's over 0.1 eV the lower, those comparisons leave out the other methods' values that involve this charge, as a film's means always do. They leave out those values in every method where HSE06's hole didn't stay at the defect, and r²SCAN's lies over 0.2 eV above one that spread or went elsewhere. A hop moves the defect by over 1.5 Å, or changes which anions are bonded to each other. It keeps its charge all the way, and in r²SCAN has a barrier back of at least 0.15 eV. Ways on which the charge leaves for a band weren't aimed at, and don't count. An oxide ion often moves by pushing on the next, so any O within 3 Å of it may make that move. But where the spare's own place moves no more than 1.5 Å, it's called a rearrangement, and isn't ranked among the ion's hops. A peroxide's paths were searched without spin, so a lower one on which its two holes part would be missed. A hop's barrier is r²SCAN's highest saddle over the start, with no zero-point energy or correction for images. Where it has several, those within 0.1 eV of that one were tested too, and some lower ones, as where its prefactor is large. So was every saddle at which a peroxide's bond is over 1.6 Å long, or shared with a third O, as the hybrids raise those. Its rate adds the waiting time over any of them that lengthens the wait by a quarter or more in some method. An untested one may still be the slowest. A rate is along that one way, and counts no time in any minimum but the start. A hop's end may fall further. A single hop may be undone, so these aren't the activation energies of diffusion. Climbing-image nudged elastic bands (NEBs) ran towards the likeliest neighbouring minima. A saddle was sought at each hump, and any that converged was relaxed down both sides, until saddles, or NEBs with no hump, joined the two ends, or a few rounds had run. The lowest hops found are given, with each sort of end in turn. Rates are from harmonic transition-state theory with quantum modes and no thermal expansion, times Skodje and Truhlar's tunnelling factor for a parabolic barrier. A prefactor is one saddle's rate divided by exp(−barrier/kT), so it includes the zero-point energy, which the barrier leaves out. Every method's rate has r²SCAN's prefactor, in which any other mode within 15 cm⁻¹ of zero counts as 15. The modes are the whole cell's, at the lower cutoff. Structures and charges are r²SCAN's. A way that was still unjoined after a few rounds of NEBs was dropped, unless those put it under every joined hop, in which case more were run. In, Ga and Zn count as bonded to O, F or N within 2.65, 2.35 and 2.5 Å, and to Cl within 0.35 more. Two anions are bonded within 2.1 Å, or 2.3 with Cl. A metal's count of O leaves out an added O₂. Its bond to O is broken or made if it passes that length by 0.15 Å on both sides.", "film's_making": "The film is modelled by 6 cubic, periodic and stoichiometric cells of 168 atoms, with no surface and no hydrogen of their own. A learned potential cooled each from a melt, at 10 K/ps from 1,900 to 700 K, at no pressure. 2 more of this film's cells were dropped for beginning to crystallise. r²SCAN relaxed the cells to zero pressure, though a cube keeps a shear stress of about 1 GPa, and aged them: it put a vacancy (neutral, and +2) or a proton at each O, or a hydride beside each metal atom, relaxed, undid that and relaxed again, and kept any form that was over 0.04 eV lower with no O–O or metal–metal bond. A wider search can still find lower ones. A sputtered or ALD film isn't made so, and its structure may differ.", "known_errors": "At 14 sites of seven such defects in two compositions, r²SCAN's search was repeated with about twice the starts and paths. Two, of F and Cl in an O's place, found lower starts and hadn't ended. Of the others' 14 lowest barriers, eight stayed within 0.05 eV, and six fell, by 3 to 23%, so a lower hop is often missed. Converged again in cells four times as large, in r²SCAN at the lower cutoff, 13 barriers moved by 0.06 eV (root mean square; 4% of their mean), and one of them by about 20%. Another, which moves 26 atoms, didn't converge there. At the same structures, 94 r²SCAN barriers, none of them O₂'s, differed in VASP by 0.05 eV (root mean square; 4% of their mean), and the oxide ion's by 9%. Against the RPA at the same structures, 131 barriers of F, Cl, N₂ and the oxide ion differed by 8% in r²SCAN, 4% in HSE06, 5% in DD-PBE0 and 14% in HISS (root mean squares, over their mean of 1.3 eV). But 31 of a peroxide were on average 5% under the RPA's in r²SCAN, and 28% over it in HSE06, 33% in DD-PBE0 and 55% in HISS. These defects' prefactors weren't tested, and nor was the harmonic approximation.", "lab_check": "We know of no measured barrier or rate that is surely this defect's, so these values are unchecked.", "cell": {"atoms": "In40 Ga8 Zn24 O96", "side_Å": 12.97, "film's_density_g/cm³": 6.31}, "site": "cell 5, site 89, an O that was chosen at random, apart from its cell's others", "charges": [{"charge": "−2", "start": {"it_is": "an oxide ion", "its_anions": [{"atom": "O", "its_metals_(and_how_many_O_each_has)": "Zn at 2.09 Å (5 O), Ga at 2.10 Å (5 O), In at 2.12 Å (6 O), In at 2.20 Å (6 O)", "Bader_charge_e": -1.31}]}, "other_charges'_lowest_forms,_with_electrons_at_the_conduction_edge": {"0": {"away_Å": 2.0, "over_this_start,_with_that_move_but_no_barrier_eV": {"r²SCAN": 1.33, "HSE06": 1.57, "DD-PBE0": 2.22, "HISS": 2.42, "HSE06, relaxed": 1.66}}, "−1": {"away_Å": 0.6, "over_this_start,_with_that_move_but_no_barrier_eV": {"r²SCAN": 0.67, "HSE06": 0.92, "DD-PBE0": 1.24, "HISS": 1.24, "HSE06, relaxed": 0.99}}}, "search": "22 relaxations at neighbouring places, 13 NEBs and 14 saddles, some of which may be the same", "hops": [{"hop": "the spare oxide ion moves on", "the_spare's_place_moves,_whichever_O_takes_it,_by_Å": 4.7, "saddles_on_the_way": 2, "film's_change": {"furthest_move": "O by 2.36 Å", "move_over_0.5_Å": "8 O", "bonds_broken": "4 In–O, 1 Ga–O and 2 Zn–O", "bonds_made": "5 In–O and 1 Zn–O"}, "saddle": {"its_unstable_mode_moves_most": "O", "moving_O's_metals": "In at 2.04 Å (5 O), In at 2.09 Å (6 O), In at 2.35 Å (6 O)", "atoms_within_3.5_Å_of_the_moving_O_xyz": "O 0.00 0.00 0.00; In 1.82 -0.17 -0.90; In -2.07 0.33 -0.11; In -0.39 -2.28 0.42; O 1.67 -1.72 0.88; O -1.26 2.04 1.22; In -0.18 2.66 -0.57; O -2.08 -1.12 1.44; O 0.66 -0.07 -2.68; O -2.05 -1.32 -1.43; Ga -0.81 -1.10 -2.79; O -1.92 1.90 -1.58; Ga 1.80 -0.97 2.57; Ga -1.50 -0.46 3.05; O 2.12 0.87 2.58", "imaginary_wavenumber_cm⁻¹": 130}, "end": {"it_is": "an oxide ion", "its_anions": [{"atom": "O", "its_metals_(and_how_many_O_each_has)": "In at 2.04 Å (5 O), In at 2.18 Å (6 O), In at 2.29 Å (6 O), In at 2.34 Å (6 O)", "Bader_charge_e": -1.3}]}, "end_over_the_start_eV": {"r²SCAN": 0.4, "HSE06": 0.47, "DD-PBE0": 0.46, "HISS": 0.44}, "barrier_eV": {"r²SCAN": 1.02, "HSE06": 1.21, "DD-PBE0": 1.21, "HISS": 1.39, "HSE06, relaxed": 1.23}, "barrier's_range_across_methods": {"eV": 0.37, "percent_of_their_mean": 30}, "zero-point_change_eV": -0.09, "rates": {"100 °C": {"prefactor_THz": 1600.0, "log10_of_the_rate_per_second": {"r²SCAN": 1.4, "HSE06": -1.1, "DD-PBE0": -1.1, "HISS": -3.5, "HSE06, relaxed": -1.4}, "range_in_decades": 5.0}, "250 °C": {"prefactor_THz": 1200.0, "log10_of_the_rate_per_second": {"r²SCAN": 5.2, "HSE06": 3.5, "DD-PBE0": 3.5, "HISS": 1.7, "HSE06, relaxed": 3.2}, "range_in_decades": 3.5}, "400 °C": {"prefactor_THz": 1100.0, "log10_of_the_rate_per_second": {"r²SCAN": 7.4, "HSE06": 6.0, "DD-PBE0": 6.0, "HISS": 4.6, "HSE06, relaxed": 5.8}, "range_in_decades": 2.7}}, "notes": ["At the end, relaxing in HSE06 led to another structure, with a move of 0.6 Å, so that has no value.", "Its prefactor is unusually large, as the modes are much softer at the saddle. The harmonic rate may be too high, or another of its saddles may limit it."]}, {"hop": "the spare oxide ion moves on", "the_spare's_place_moves,_whichever_O_takes_it,_by_Å": 3.62, "saddles_on_the_way": 2, "film's_change": {"furthest_move": "O by 3.62 Å", "move_over_0.5_Å": "3 O", "bonds_broken": "5 In–O, 1 Ga–O and 1 Zn–O", "bonds_made": "3 In–O and 2 Zn–O"}, "saddle": {"its_unstable_mode_moves_most": "O", "moving_O's_metals": "Zn at 2.03 Å (4 O), Zn at 2.10 Å (5 O), In at 2.12 Å (6 O), In at 2.53 Å (6 O)", "atoms_within_3.5_Å_of_the_moving_O_xyz": "O 0.00 0.00 0.00; Zn -1.48 0.62 -1.24; Zn 1.46 0.75 -1.31; In 0.05 1.88 0.98; In 1.78 -0.53 1.71; O 2.09 1.27 0.65; O -1.42 -1.40 -1.74; O 0.05 0.20 2.66; O -0.09 1.44 -2.36; Zn 0.36 -2.16 -1.81; O -2.11 2.13 0.04; O 2.01 -1.14 -1.93; Ga -2.47 -2.03 -0.35; O -1.58 -2.55 1.23; Zn -1.42 -1.09 2.74; O 2.42 -2.27 0.77", "imaginary_wavenumber_cm⁻¹": 68}, "end": {"it_is": "an oxide ion", "its_anions": [{"atom": "O", "its_metals_(and_how_many_O_each_has)": "Zn at 2.02 Å (5 O), In at 2.05 Å (5 O), Zn at 2.25 Å (5 O), In at 2.28 Å (5 O)", "Bader_charge_e": -1.24}]}, "end_over_the_start_eV": {"r²SCAN": 0.85, "HSE06": 0.76, "DD-PBE0": 0.76, "HISS": 0.73, "HSE06, relaxed": 0.73}, "barrier_eV": {"r²SCAN": 1.39, "HSE06": 1.46, "DD-PBE0": 1.47, "HISS": 1.63, "HSE06, relaxed": 1.44}, "barrier's_range_across_methods": {"eV": 0.23, "percent_of_their_mean": 16}, "zero-point_change_eV": -0.02, "rates": {"100 °C": {"prefactor_THz": 6.3, "log10_of_the_rate_per_second": {"HSE06": -6.9, "DD-PBE0": -7.0, "HISS": -9.2, "HSE06, relaxed": -6.7}, "range_in_decades": 2.5}, "250 °C": {"prefactor_THz": 5.8, "log10_of_the_rate_per_second": {"HSE06": -1.3, "DD-PBE0": -1.4, "HISS": -2.9, "HSE06, relaxed": -1.1}, "range_in_decades": 1.8}, "400 °C": {"prefactor_THz": 5.6, "log10_of_the_rate_per_second": {"HSE06": 1.8, "DD-PBE0": 1.8, "HISS": 0.6, "HSE06, relaxed": 2.0}, "range_in_decades": 1.4}}, "notes": ["At the saddle, in r²SCAN, the highest filled level lies over the conduction edge or within 0.3 eV of it, so in a larger cell the band may take its electrons."]}], "barriers_of_the_other_hops_that_were_found,_in_r²SCAN_at_the_lower_cutoff_eV": [1.53, 1.58, 2.17], "notes": ["In r²SCAN, HSE06, HISS and relaxed HSE06, another charge's lowest form lies under the top of every hop that was found, so it may sooner change its charge. Doing so in place may take more."]}, {"charge": "0", "start": {"it_is": "a peroxide ion", "bonds": ["O–O at 1.501 Å"], "its_anions": [{"atom": "O", "its_metals_(and_how_many_O_each_has)": "Ga at 1.94 Å (4 O), Zn at 2.11 Å (4 O)", "Bader_charge_e": -0.76}, {"atom": "O", "its_metals_(and_how_many_O_each_has)": "In at 2.12 Å (5 O), In at 2.50 Å (6 O)", "Bader_charge_e": -0.69}]}, "other_charges'_lowest_forms,_with_electrons_at_the_conduction_edge": {"−1": {"away_Å": 1.5, "over_this_start,_with_that_move_but_no_barrier_eV": {"r²SCAN": -0.66, "HSE06": -0.65, "DD-PBE0": -0.98, "HISS": -1.18, "HSE06, relaxed": -0.67}}, "−2": {"away_Å": 2.0, "over_this_start,_with_that_move_but_no_barrier_eV": {"r²SCAN": -1.33, "HSE06": -1.57, "DD-PBE0": -2.22, "HISS": -2.42, "HSE06, relaxed": -1.66}}}, "search": "36 relaxations at neighbouring places, 15 NEBs and 20 saddles, some of which may be the same", "hops": [{"hop": "the O–O bond passes to another pair of O", "saddles_on_the_way": 1, "film's_change": {"furthest_move": "O by 1.16 Å", "move_over_0.5_Å": "2 O", "bonds_made": "1 In–O"}, "saddle": {"its_unstable_mode_moves_most": "O", "bonds": ["O–O at 1.939 Å", "O–O at 2.014 Å"], "its_anions": [{"atom": "O", "its_metals_(and_how_many_O_each_has)": "Ga at 1.84 Å (4 O), In at 2.13 Å (6 O), In at 2.23 Å (6 O)", "Bader_charge_e": -1.07}, {"atom": "O", "its_metals_(and_how_many_O_each_has)": "Ga at 1.89 Å (4 O), Zn at 2.07 Å (4 O), In at 2.29 Å (6 O)", "Bader_charge_e": -1.08}, {"atom": "O", "its_metals_(and_how_many_O_each_has)": "In at 2.14 Å (6 O), In at 2.26 Å (6 O), Zn at 2.45 Å (5 O)", "Bader_charge_e": -0.65}], "moving_O's_metals": "In at 2.14 Å (6 O), In at 2.26 Å (6 O), Zn at 2.45 Å (5 O)", "atoms_within_3.5_Å_of_the_moving_O_xyz": "O 0.00 0.00 0.00; O 1.93 -0.20 0.01; O -1.98 -0.21 0.32; In -0.59 -2.03 0.37; In 1.27 1.46 1.17; Zn -0.20 -0.15 -2.44; O -0.10 -1.95 -1.80; O 1.37 -0.01 2.62; O -0.56 2.32 1.75; Zn -2.00 0.99 2.01; Ga 2.68 0.11 -1.63; O 1.42 0.96 -2.66; O 1.40 -2.78 0.66; O -1.87 0.89 -2.42; Ga -3.04 0.16 -1.20; O 1.30 3.04 -0.26", "imaginary_wavenumber_cm⁻¹": 334}, "end": {"it_is": "a peroxide ion", "bonds": ["O–O at 1.506 Å"], "its_anions": [{"atom": "O", "its_metals_(and_how_many_O_each_has)": "In at 2.19 Å (6 O), In at 2.24 Å (6 O)", "Bader_charge_e": -0.66}, {"atom": "O", "its_metals_(and_how_many_O_each_has)": "Ga at 1.88 Å (4 O), In at 2.26 Å (6 O), In at 2.30 Å (6 O)", "Bader_charge_e": -0.81}]}, "end_over_the_start_eV": {"r²SCAN": 0.18, "HSE06": 0.23, "DD-PBE0": 0.23, "HISS": 0.25, "HSE06, relaxed": 0.26}, "barrier_eV": {"r²SCAN": 0.82, "HSE06": 1.25, "DD-PBE0": 1.27, "HISS": 1.58, "HSE06, relaxed": 1.28}, "barrier's_range_across_methods": {"eV": 0.76, "percent_of_their_mean": 61}, "zero-point_change_eV": -0.04, "rates": {"100 °C": {"prefactor_THz": 7.6, "log10_of_the_rate_per_second": {"r²SCAN": 1.8, "HSE06": -4.0, "DD-PBE0": -4.3, "HISS": -8.5, "HSE06, relaxed": -4.4}, "range_in_decades": 10.2}, "250 °C": {"prefactor_THz": 6.0, "log10_of_the_rate_per_second": {"r²SCAN": 4.8, "HSE06": 0.8, "DD-PBE0": 0.5, "HISS": -2.4, "HSE06, relaxed": 0.5}, "range_in_decades": 7.3}, "400 °C": {"prefactor_THz": 5.4, "log10_of_the_rate_per_second": {"r²SCAN": 6.6, "HSE06": 3.4, "DD-PBE0": 3.2, "HISS": 0.9, "HSE06, relaxed": 3.2}, "range_in_decades": 5.7}}}], "barriers_of_the_other_hops_that_were_found,_in_r²SCAN_at_the_lower_cutoff_eV": [0.89, 1.16, 1.26, 1.27, 1.53, 1.63], "notes": ["r²SCAN's search also met a minimum 0.38 eV under the start, with the defect 4.0 Å away and 2 of the atoms moved by over 0.5 Å.", "In r²SCAN, HSE06, DD-PBE0, HISS and relaxed HSE06, another charge's lowest form lies under the top of every hop that was found, so it may sooner change its charge in a film that has free electrons. Doing so in place may take more."]}], "note_on_the_runs": "A run of rough relaxations has up to four, with the time of all and the steps of the longest.", "run_times": ["rough r²SCAN relaxations of a search, in our DFT code, 15 runs (169 atoms): 298 to 845 s each on 4 vCPUs (AMD EPYC, AMD EPYC 9755, Intel Xeon).", "rough r²SCAN bands, with their saddles and descents, in our DFT code, 28 runs (169 atoms): 152 to 5,040 s each on 4 vCPUs (AMD EPYC, AMD EPYC 9755, Intel Xeon).", "r²SCAN saddle search and single point, in our DFT code, 3 runs (169 atoms): 506 to 606 s each on 8 vCPUs (Intel Xeon).", "single points in HSE06, DD-PBE0, HISS, with the search for lower states, in our DFT code, 4 runs (169 atoms): 795 to 1,324 s each on 16 vCPUs (AMD EPYC, AMD EPYC 9755).", "HSE06 saddle search and single point, in our DFT code, 2 runs (169 atoms): 29 to 66 s each on one H100.", "r²SCAN relaxation and single point, in our DFT code, 3 runs (169 atoms): 244 to 495 s each on 8 vCPUs (AMD EPYC 9755, Intel Xeon).", "HSE06 relaxation and single point, in our DFT code (169 atoms): 24 s on one H100.", "the whole cell's rough r²SCAN force constants, by finite differences, in our DFT code, 5 runs (169 atoms): 13,542 to 24,352 s each on 4 vCPUs (AMD EPYC, Intel Xeon).", "single points in HSE06, DD-PBE0, HISS, with the search for lower states, in our DFT code (169 atoms): 49 s on one H100.", "HSE06 relaxation and single point, in our DFT code, 2 runs (169 atoms): 542 to 737 s each on 16 vCPUs (AMD EPYC, Intel Xeon 6975P-C).", "single points in HSE06, DD-PBE0, HISS, with the search for lower states, in our DFT code (169 atoms): 2,870 s on 32 vCPUs (AMD EPYC).", "HSE06 saddle search and single point, in our DFT code (169 atoms): 883 s on 16 vCPUs (AMD EPYC)."]}